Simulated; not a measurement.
{"property": "migration barrier, by several methods", "host": "GaSb", "host_structure": "zinc-blende", "defect": "interstitial Cu", "charge": 1, "unpaired_electrons": 0, "definition": "The highest point of the lowest path that was found on which the guest can travel without end in at least one direction, counted from the defect's lowest form (a form is a relaxed local minimum), at a fixed charge and spin. As for diffusion in equilibrium, the path needn't pass through that form, though a guest that starts there has to get out of it first. The guest may take a host atom's site while that atom stays beside it (within 3.3 Å for the lowest form, unless the path has a lower one, and about 4.7 Å on the way, or 0.3 Å more in the larger cell). It leaves out the energy to form the defect, and any trapping at others. That path is r²SCAN's, for travel in all three dimensions. A rough first look in r²SCAN tried the charges +2, +1 and 0, and set aside +2 and 0, for which it had no lowest form that held its carriers. This one was taken as the only one left. It needn't be the stable one at a given Fermi level.", "in_every_method": "The structures are r²SCAN's, in fixed supercells on the host's r²SCAN lattice, and the other methods' values are at those. A method shares the doubts of those that it builds on. There is no zero-point, thermal or spin–orbit term, and the two functionals have no added dispersion term. The values are for supercells with no spin polarisation, and a state with opposite moments on two parts of the defect can be lower. A charged cell has a uniform background, and no correction, which would nearly cancel in a barrier.", "check_against_measurements": "The measured barriers were of guests and vacancies, mostly in silicon, all under 2.1 eV, and none of a halogen. RPA+ and CCSD(T) came no nearer than r²SCAN. The search can miss a lower form or path, which no later method would mend, and a measured barrier can include trapping or be along a harder direction.", "methods": [{"method": "r²SCAN", "program": "dft", "how": "Plane-wave PAW DFT, on the host's r²SCAN lattice, with the supercell fixed and all atoms free. Forms were relaxed from many starts and joined by climbing-image elastic bands, in r²SCAN at 420 eV, in 64 sites with 2×2×2 k-points. The search then went on from its low forms and hops in 128 sites with one mean-value k-point. In all it took 66 relaxations and 27 bands in r²SCAN. r²SCAN's barrier is from single points on the deciding structures, at 520 eV with 2×2×2 k-points. Those runs were made earlier, and aren't among the times below.", "known_error": "It missed 20 measured barriers in covalent semiconductors by 0.11 eV on average (at worst 0.75 too low).", "barrier_eV": 0.22}, {"method": "HSE06", "program": "dft", "how": "r²SCAN's value, plus the change from r²SCAN to HSE06 in self-consistent single points, in 64 sites at 520 eV with 2×2×2 k-points.", "known_error": "It missed 20 measured barriers in covalent semiconductors by 0.14 eV on average (at worst 0.76 too low).", "barrier_eV": 0.13}, {"method": "RPA+ on r²SCAN's orbitals", "program": "dft", "how": "r²SCAN's value, plus the change from r²SCAN to exact exchange with random-phase correlation and a local short-range correction, evaluated once on r²SCAN's orbitals. That is for the whole cell of 64 sites at 500 eV, without the cores' correlation, at the one k-point (½, ½, 0).", "known_error": "It missed 19 measured barriers in covalent semiconductors by 0.11 eV on average (at worst 0.78 too low). Another k-point moved its change by up to 0.24 eV in a test with a small gap, and by 0.03 or less in four others.", "barrier_eV": 0.15, "each_run_with_its_scf": ["40.6 minutes on 32 vCPUs, with 30 GiB", "41.0 minutes on 32 vCPUs, with 30 GiB"]}, {"method": "RPA+ on HSE06's orbitals", "program": "dft", "how": "HSE06's value, plus the change from HSE06 to exact exchange with random-phase correlation and a local short-range correction, evaluated once on HSE06's orbitals. That is for the whole cell of 64 sites at 500 eV, without the cores' correlation, at the one k-point (½, ½, 0).", "known_error": "It missed 20 measured barriers in covalent semiconductors by 0.11 eV on average (at worst 0.77 too low). Other k-points moved its change by up to 0.05 eV in five hops in Si and Ge.", "barrier_eV": 0.14, "each_run_with_its_scf": ["51.3 minutes on 32 vCPUs, with 38 GiB", "52.9 minutes on 32 vCPUs, with 38 GiB"]}, {"method": "CCSD(T) embedded in RPA+", "program": "dft", "how": "The value in RPA+ on HSE06's orbitals, plus the change when coupled cluster with singles, doubles and perturbative triples replaces it for a region around the defect, in the same cell and at the same k-point. It keeps about 8 to 11 virtual natural orbitals for each occupied one, with an MP2 correction for more. The rest of the crystal stays in RPA+.", "known_error": "It missed 20 measured barriers in covalent semiconductors by 0.11 eV on average (at worst 0.73 too low). A larger region or more virtual orbitals moved it by up to 0.03 eV in five simple closed-shell hops.", "why_null": "It wasn't run, since a region of whole shells, with all the nearest neighbours of the atoms that change, would have over about 48 occupied orbitals, the limit that was set for these machines' memory.", "barrier_eV": null}], "structures": {"about": "r²SCAN's places in the smaller cell, in Å, of the atoms near the change, at the minimum and then at the saddle, where like atoms are paired by nearness. The saddle needn't lie beside the minimum, so the arrows needn't show a single hop, and an atom's periodic image may be nearer to the guest than the place that is shown.", "unit_cell_ang": [[6.132, 0.0, 0.0], [0.0, 6.132, 0.0], [0.0, 0.0, 6.132]], "supercell_ang": [[0.0, 0.0, 12.265], [12.265, 0.0, 0.0], [0.0, 12.265, 0.0]], "atoms": ["Cu 0.00 0.00 0.00 → 0.40 -0.72 0.73", "Ga -0.82 0.82 2.31 → -0.85 0.86 2.31", "Ga -0.82 -2.31 -0.82 → -0.84 -2.31 -0.86", "Ga 2.31 0.82 -0.82 → 2.27 0.80 -0.80", "Sb 0.75 2.42 0.74 → 0.73 2.35 0.74", "Sb -2.42 -0.74 0.74 → -2.37 -0.72 0.73", "Sb 0.75 -0.74 -2.42 → 0.73 -0.73 -2.35", "Ga 2.26 -2.26 2.26 → 2.27 -2.25 2.25", "Sb 0.73 -0.73 3.80 → 0.73 -0.71 3.80", "Sb 0.73 -3.80 0.73 → 0.73 -3.80 0.72"]}, "run_times": ["r²SCAN single point, in the DFT code, 2 runs (65 atoms): 47 s each on 16 vCPUs (AMD EPYC).", "HSE06 single point, in the DFT code, 2 runs (65 atoms): 279 to 281 s each on 16 vCPUs (AMD EPYC).", "RPA+ single point on r²SCAN's orbitals, in the DFT code, 2 runs (65 atoms): 2,437 to 2,465 s each on 32 vCPUs (AMD EPYC).", "RPA+ single point on HSE06's orbitals, in the DFT code, 2 runs (65 atoms): 3,080 to 3,175 s each on 32 vCPUs (AMD EPYC)."]}